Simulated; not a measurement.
{"formula": "LaGe3N5", "space_group": "P2_12_12_1", "property": "effective masses", "method": {"name": "r²SCAN without spin–orbit coupling or phonons, as the bare bands' conductivity masses, averaged over each edge's carriers at 300 K", "program": "The DFT code and BoltzTraP2 26.3.1", "known_error": "In our tests against HSE06 with spin–orbit coupling, r²SCAN's mean masses were 8% off for the electrons of 12 semiconductors and 13% off for the holes of nine, which were mostly too light."}, "notes": ["A carrier's mass is the harmonic mean over directions.", "The distance to the next band is the least at one k-point, among the states within 0.1 eV of the edge.", "The remaining notes are on the crystal's structure and ground state.", "The gap in r²SCAN is typically 20 to 30% too narrow, by our tests."], "values": {"electron_mass_mₑ": 0.32, "electron_masses_by_direction_mₑ": {"along c": 0.31, "along a": 0.32, "along b": 0.33}, "electron_density_of_states_mass_mₑ": 0.31, "effective_density_of_conduction_states_at_300_K_per_cm3": 4.3e+18, "conduction_bottom_at": "Γ", "distance_to_the_next_conduction_band_eV": 0.72, "hole_mass_mₑ": 1.9, "hole_masses_by_direction_mₑ": {"along b": 0.97, "along a": 2.7, "along c": 6.3}, "hole_density_of_states_mass_mₑ": 1.8, "effective_density_of_valence_states_at_300_K_per_cm3": 6.2e+19, "valence_top_at": "Γ", "distance_to_the_next_valence_band_eV": 0.0}, "structure": {"cell": {"a": 4.995, "b": 8.23, "c": 11.803}, "sites": [["La", "4a", 0.0061, 0.0539, 0.179], ["Ge", "4a", 0.0023, 0.2911, 0.5831], ["Ge", "4a", 0.028, 0.1629, 0.8352], ["Ge", "4a", 0.0403, 0.4634, 0.0383], ["N", "4a", 0.0739, 0.3543, 0.9074], ["N", "4a", 0.1724, 0.3801, 0.1703], ["N", "4a", 0.1926, 0.2073, 0.6996], ["N", "4a", 0.202, 0.9804, 0.9012], ["N", "4a", 0.2332, 0.6435, 0.9813]], "relaxed_in": "r²SCAN", "starting_structure": "a guess, made by putting other elements into another crystal's structure, and relaxing or resizing it with learned potentials"}, "ground_state": {"method": "r²SCAN", "program": "dft", "energy_above_hull_meV_per_atom": 0, "magnetic_order": "none"}, "run_times": {"this_property": ["r²SCAN single point with band energies, 6 runs (36 atoms, 24 k-points): from 26 s (bands at 30 k-points) to 3.3 min (bands at 320 k-points) on 16 vCPUs (AMD EPYC), summing to 9.8 min.", "BoltzTraP2, band interpolation and Boltzmann transport (36 atoms, 7 bands, 330 irreducible k-points): 9 s on 4 vCPUs (AMD EPYC).", "Together these used 2.6 vCPU-hours."]}}